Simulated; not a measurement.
{"property": "energy of slip along a plane", "host": "CdTe", "host_structure": "zinc-blende", "slip": "slip by 1/2[1 -1 0] on (1 1 1), in the shuffle set", "condition": "+3% of normal strain", "series": ["The slip by 1/2[1 -1 0] on (1 1 1), in the shuffle set in zinc-blende CdTe, by normal strain"], "definition": "It's the generalised stacking-fault energy: the excess over the perfect crystal, for each unit of area, as the crystal above a plane slips on that below. Its highest value is the unstable fault energy, and isn't a dislocation's Peierls barrier. On the straight path the atoms and the cell relax only along the normal. Its second half mirrors its first. On the free path they also relax sideways, at right angles to the vector. No atom relaxes along the vector, and the plane keeps its smallest cell, so a lower route may exist. The strain lies along the normal, with the plane's lattice held. Every functional's energy is at r²SCAN's constant normal stress, and counts the work done against that, which is most of the strain's effect, so their agreement on it says little.", "method": "r²SCAN, with plane waves and PAW, in a leaning periodic cell of 12 atoms with no vacuum, and one slip plane in its 23 Å. The learned potential PET-MAD mapped 187 shifts, up to 1.6 Å to either side of the straight path, in the unstrained neutral crystal. Its lowest route gave the free path's starts. The plane waves faded out smoothly about a cutoff of 390 eV, with Gaussian smearing of 0.05 eV, and energies are taken to zero width. It was relaxed on 6×6×1 (generalised) k-points, and its energy is on 10×10×1 (generalised). The DFT code's search for lower electronic states ran on each final structure, and included magnetic ones. HSE06, PBEsol and LDA repeated the highest points as single points on r²SCAN's structures, at 300, 300 and 300 eV. The structures were scaled by 0.990 for PBEsol and 0.977 for LDA, which brings the pure host to that functional's own volume. HSE06 took the coarser mesh, and its energies add r²SCAN's change from that to the finer one. There is no spin–orbit coupling, and no vibration or temperature. Neighbours are listed out to 3.46 Å, or to 1.22 times the nearest one's distance if that is more.", "known_errors": "The energy of slip hasn't been checked against measurements. Cells half as long again moved six curves' tops by 0.3% on average. A search on a wider grid, with about four times the points, found no lower unbroken path for any of 20 curves drawn at random. The effect of strain or of carriers hasn't been checked against measurements.", "geometry_r2SCAN": {"vector_in_the_printed_cells_ang": [2.318, -4.016, 0.0], "its_length_ang": 4.637, "gap_between_the_atomic_planes_ang": 2.885}, "straight_path": {"highest_energy_mJ_per_m2": {"r2SCAN": 495, "HSE06": 521, "PBEsol": 480, "LDA": 513}, "agreement": "The methods agree on the sign. They span 41, or 8% of their mean size.", "its_share_of_the_vector": 0.5, "steepest_slope_r2SCAN_GPa": 3.59, "curve_r2SCAN": {"share_of_the_vector": [0.062, 0.125, 0.188, 0.25, 0.312, 0.375, 0.438, 0.5], "energy_mJ_per_m2": [11.3, 45.2, 102, 181, 278, 381, 463, 495], "restoring_stress_GPa": [0.78, 1.56, 2.34, 3.07, 3.55, 3.37, 2.12, 0.0], "expansion_along_the_normal_ang": [0.0, -0.02, -0.04, -0.05, -0.06, -0.07, -0.04, -0.03], "gap_on_the_mesh_eV": [1.58, 1.56, 1.52, 1.46, 1.38, 1.26, 1.14, 1.09], "shortest_distance_across_the_plane_ang": ["Cd–Te 2.89", "Cd–Te 2.90", "Cd–Te 2.93", "Cd–Te 2.98", "Cd–Te 3.07", "Cd–Te 3.19", "Cd–Te 3.36", "Cd–Te 3.55"]}, "at_the_highest_point_r2SCAN": {"on_the_coarser_mesh_mJ_per_m2": 495, "nearest_inequivalent_atoms": [{"element": "Cd", "height_ang": -5.31, "neighbours_ang": "3 Te at 2.860, 1 Te at 2.905", "bader_charge_e": 0.62}, {"element": "Te", "height_ang": -2.41, "neighbours_ang": "3 Cd at 2.880, 1 Cd at 2.905", "bader_charge_e": -0.59}, {"element": "Cd", "height_ang": -1.35, "neighbours_ang": "3 Te at 2.880", "bader_charge_e": 0.69}, {"element": "Te", "height_ang": 1.35, "neighbours_ang": "3 Cd at 2.896", "bader_charge_e": -0.72}, {"element": "Cd", "height_ang": 2.45, "neighbours_ang": "4 Te at 2.895", "bader_charge_e": 0.62}, {"element": "Te", "height_ang": 5.34, "neighbours_ang": "3 Cd at 2.858, 1 Cd at 2.893", "bader_charge_e": -0.62}], "cell_ang": [[4.637, 0.0, 0.0], [2.318, 4.016, 0.0], [-1.159, 2.008, 23.371]], "atoms_ang": ["Te 2.318 4.016 1.463", "Cd 2.318 1.339 2.466", "Te 2.318 1.339 5.366", "Cd 4.637 2.677 6.373", "Te 4.637 2.677 9.278", "Cd 2.318 4.016 10.339", "Te 3.478 2.008 13.033", "Cd 1.159 3.346 14.138", "Te 1.159 3.346 17.031", "Cd 3.478 4.685 18.031", "Te 3.478 4.685 20.931", "Cd 3.478 2.008 21.935"]}}, "free_path": {"highest_energy_mJ_per_m2": {"r2SCAN": 448, "HSE06": 486, "PBEsol": 438, "LDA": 463}, "agreement": "The methods agree on the sign. They span 48, or 10% of their mean size.", "its_share_of_the_vector": 0.5, "curve_r2SCAN": {"share_of_the_vector": [0.062, 0.125, 0.188, 0.25, 0.312, 0.375, 0.438, 0.5, 0.562, 0.625, 0.688, 0.75, 0.812, 0.875, 0.938], "energy_mJ_per_m2": [11.3, 44.9, 100, 176, 265, 354, 422, 448, 422, 354, 265, 176, 100, 44.9, 11.3], "restoring_stress_GPa": [0.78, 1.54, 2.27, 2.88, 3.18, 2.86, 1.71, 0.0, -1.71, -2.86, -3.18, -2.88, -2.27, -1.54, -0.78], "expansion_along_the_normal_ang": [0.0, -0.02, -0.04, -0.07, -0.11, -0.14, -0.16, -0.17, -0.16, -0.14, -0.11, -0.07, -0.04, -0.02, 0.0], "move_to_the_side_ang": [-0.01, -0.04, -0.09, -0.19, -0.32, -0.47, -0.61, -0.67, -0.61, -0.47, -0.32, -0.19, -0.09, -0.04, -0.01], "gap_on_the_mesh_eV": [1.58, 1.55, 1.52, 1.47, 1.4, 1.33, 1.28, 1.25, 1.28, 1.33, 1.4, 1.47, 1.52, 1.55, 1.58], "shortest_distance_across_the_plane_ang": ["Cd–Te 2.89", "Cd–Te 2.90", "Cd–Te 2.93", "Cd–Te 2.98", "Cd–Te 3.05", "Cd–Te 3.16", "Cd–Te 3.31", "Cd–Te 3.50", "Cd–Te 3.31", "Cd–Te 3.16", "Cd–Te 3.05", "Cd–Te 2.98", "Cd–Te 2.93", "Cd–Te 2.90", "Cd–Te 2.89"]}, "at_the_highest_point_r2SCAN": {"on_the_coarser_mesh_mJ_per_m2": 448, "nearest_inequivalent_atoms": [{"element": "Cd", "height_ang": -5.22, "neighbours_ang": "2 Te at 2.859, 1 Te at 2.866, 1 Te at 2.900", "bader_charge_e": 0.62}, {"element": "Te", "height_ang": -2.33, "neighbours_ang": "1 Cd at 2.836, 2 Cd at 2.895, 1 Cd at 2.900", "bader_charge_e": -0.6}, {"element": "Cd", "height_ang": -1.28, "neighbours_ang": "1 Te at 2.836, 2 Te at 2.895", "bader_charge_e": 0.69}, {"element": "Te", "height_ang": 1.28, "neighbours_ang": "1 Cd at 2.859, 2 Cd at 2.924", "bader_charge_e": -0.73}, {"element": "Cd", "height_ang": 2.4, "neighbours_ang": "1 Te at 2.859, 1 Te at 2.889, 2 Te at 2.924", "bader_charge_e": 0.63}, {"element": "Te", "height_ang": 5.29, "neighbours_ang": "3 Cd at 2.859, 1 Cd at 2.889", "bader_charge_e": -0.62}], "cell_ang": [[4.637, 0.0, 0.0], [2.318, 4.016, 0.0], [-1.737, 1.674, 23.226]], "atoms_ang": ["Te 2.348 4.033 1.534", "Cd 2.348 1.356 2.541", "Te 2.359 1.362 5.437", "Cd 4.682 2.703 6.446", "Te 4.574 2.641 9.343", "Cd 2.219 3.958 10.391", "Te 2.899 1.674 12.949", "Cd 0.540 2.989 14.070", "Te 0.614 3.032 16.957", "Cd 2.934 4.371 17.960", "Te 2.931 4.369 20.857", "Cd 2.931 1.692 21.864"]}}, "perfect_crystal_r2SCAN": {"space_group": "F-43m (216)", "unstrained_cell_to_which_the_indices_refer": {"a_ang": 6.558, "b_ang": 6.558, "c_ang": 6.558, "alpha": 90.0, "beta": 90.0, "gamma": 90.0}, "bulk_modulus_at_fixed_shape_and_sites_GPa": 40, "unstrained_gap_eV": 1.17, "stress_xx_yy_zz_GPa_tension_positive": [0.7, 0.7, 1.9], "atoms": [{"element": "Te", "neighbours_ang": "3 Cd at 2.863, 1 Cd at 2.885", "bader_charge_e": -0.63}, {"element": "Cd", "neighbours_ang": "3 Te at 2.863, 1 Te at 2.885", "bader_charge_e": 0.63}]}, "run_times": ["r²SCAN relaxation of the perfect crystal, in the DFT code (2 atoms): 9 s on 8 vCPUs (AMD EPYC).", "a search of paths of slip on the learned potential PET-MAD (6 atoms): 25 s on 16 vCPUs (AMD EPYC).", "r²SCAN single points of the perfect crystal, in the DFT code (12 atoms): 41 s on 8 vCPUs (AMD EPYC 9755).", "r²SCAN relaxations and single points along a slip, in the DFT code, 3 runs (12 atoms): 86 to 1,593 s each on 16 vCPUs (Intel Xeon, Intel Xeon 6975P-C).", "HSE06 single points on r²SCAN's structures, in the DFT code (12 atoms): 217 s on 16 vCPUs (Intel Xeon).", "PBEsol search for the perfect crystal's volume, in the DFT code (2 atoms): 4 s on 8 vCPUs (AMD EPYC).", "PBEsol single points on r²SCAN's structures, in the DFT code (12 atoms): 87 s on 16 vCPUs (Intel Xeon 6975P-C).", "LDA search for the perfect crystal's volume, in the DFT code (2 atoms): 3 s on 8 vCPUs (AMD EPYC).", "LDA single points on r²SCAN's structures, in the DFT code (12 atoms): 81 s on 16 vCPUs (Intel Xeon 6975P-C)."]}